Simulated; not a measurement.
{"property": "local vibrational modes of a defect", "host": "β-Ga₂O₃", "formula": "Ga2O3", "defect": "S on a site of O", "symbol": "S_O", "charge": "0", "space_group_of_the_host": "C2/m", "series": ["Local modes of an atom on a site of O in β-Ga₂O₃", "Local modes of S_O in β-Ga₂O₃, by charge", "Local modes of S_O(0) across hosts"], "method": "Every value is calculated by DFT, and not measured, in the plane-wave PAW program VASP 6.6.1, and is in the meta-GGA r²SCAN unless it's under another method's name. The cell has 80 sites, on the lattice of r²SCAN in our DFT code, with one mean-value k-point, a cutoff of 500 eV and the PAW files Ga_d_GW, O_GW_new and S_GW. Each run began with a rough one in PBEsol. The form and spin that it starts from were the lowest at this charge in HSE06, in a search of many sites, shapes and spins in our DFT code, on an earlier build, in which this charge is stable for some Fermi levels. That leaves out states whose carrier spreads into the host's bands. Such a search misses a lower form in about 4% of cases. r²SCAN relaxed that start, and moved the light atom (S#1) by ±0.02 Å along three axes. The other force constants began as the perfect supercell's in r²SCAN, with guessed springs for new bonds. Those that a local mode needs were then calculated, by further moves along it, until at least 95% of it lay along calculated moves. That analysis is by our own code. To compare methods, the screened hybrid HSE06 and the GGAs PBEsol and RPBE were each set to relax the defect in that cell, and to move one light atom there along its stiffest axis. All keep that one lattice. Each method's own would change its values. There is no dispersion term, spin–orbit coupling, temperature or zero-point expansion of the lattice.", "lab_check": "For modes of heavier atoms, r²SCAN passed a check against 45 measured lines in semiconductors, with none in an oxide. It found no mode for one. Its harmonic values of the rest were 2.0% off on average and 9% at worst, and its changes between defects in one host were 8% off, with the right sign in 269 of the 270 that were over 3%. HSE06 was about 2% off, and PBEsol and RPBE 3 to 4% too low. Over both H and heavier atoms, 45 isotope shifts were 4.6% off. Most of the measured lines were read in abstracts, reviews and tables, and no mode in a gap of the host's bands was among them.", "known_error": "In 95 defects in oxides, nitrides and other crystals with wide gaps, a cell of about twice this size changed local modes by 0.5% on average and 2.6% at most, but for one that relaxed otherwise. A 2×2×2 k-mesh changed those of about 120 defects by 0.2% on average and 3% at most. Harder PAW files at 950 eV changed 115 defects' modes by 0.5% on average and 7% at most. Moving every atom changed three defects' by at most 0.2%. A mode near a band's edge can count as local in one cell and not in another, and one can be missed if it's weakly localised, above all in a gap, or if it lies mostly on a displaced neighbour. Under 1,000 cm⁻¹ HSE06's values, which come from its forces, are now and then rough. ", "definitions": "A local mode here lies outside the perfect crystal's phonon bands (over 1% above their top, or in a gap and 2.5% clear of them), and has at least 30% of its kinetic energy on the light atoms and their neighbours. The defect's other atoms may have modes of their own, which are given apart, and only where they were calculated and lie over 2% above the bands. The point group is that of the atoms within about 3 Å of the defect, to 0.05 Å. Modes that it makes degenerate are given as one, at their mean, since the cell's shape and its k-points can split them, and can lower the point group too. Wavenumbers are harmonic unless they're called anharmonic, and are for each element's commonest isotope. Whether a mode shows in infrared absorption or Raman scattering isn't calculated. A light atom's force constants and own wavenumbers are with every other atom held, along its three principal axes, and aren't lines of a spectrum. Its quartiles are those of the wavenumbers among which its kinetic energy along that axis is shared once all atoms move. Inside the host's bands these are rough, since they rest mostly on the perfect crystal's force constants, and are no sharp lines. A small v is a vacancy.", "structure_in_r²SCAN": {"shape": "One S lies 0.44 Å from a 3-fold site of O, with 3 Ga at 2.18 to 2.28 Å.", "point_group": "Cs", "atoms_Å": {"S#1": "0.000 0.000 0.000", "Ga#2": "0.990 0.003 1.940", "Ga#3": "0.811 -1.622 -1.374", "Ga#4": "0.802 1.625 -1.381"}, "largest_force_left_eV/Å": 0.004}, "electrons_in_r²SCAN": {"net_spin_μB": 0, "least_gap_within_one_spin_at_the_k_point_eV": 3.68, "energies_of_other_net_spins_above_it_unrelaxed_eV": {"2 μB": 3.82}}, "top_of_the_host's_phonon_bands_in_r²SCAN": "809 cm⁻¹, from the force constants of a perfect cell of 170 sites. Those lack the long-range field of the longest longitudinal optical waves, which may lie higher, or in a gap. Without that field a gap among the optical bands can also close, and a mode in it then isn't listed.", "local_modes": "In r²SCAN none was found about S#1, whose motion is shared among the host's own modes, or only weakly localised.", "light_atoms_in_r²SCAN": [{"atom": "S#1", "neighbours_Å": {"Ga#2": 2.178, "Ga#3": 2.275, "Ga#4": 2.279}, "principal_axes": [{"axis": "-0.15 0.00 -0.99", "force_constant_eV/Å²": 23.9, "own_wavenumber_cm⁻¹": 451, "quartiles_cm⁻¹": [400, 500, 510]}, {"axis": "0.01 -1.00 0.00", "force_constant_eV/Å²": 13.8, "own_wavenumber_cm⁻¹": 343, "quartiles_cm⁻¹": [290, 350, 370]}, {"axis": "0.99 0.01 -0.15", "force_constant_eV/Å²": 10.7, "own_wavenumber_cm⁻¹": 302, "quartiles_cm⁻¹": [220, 280, 360]}]}], "own_wavenumber_of_S#1_along_its_stiffest_axis": {"by_method_cm⁻¹": {"r²SCAN": 451, "HSE06": 448, "PBEsol": 432, "RPBE": 442}, "methods'_range_as_%_of_their_mean": 4.2}, "bonds_by_method_Å": {"S#1–Ga#2": {"r²SCAN": 2.178, "HSE06": 2.181, "PBEsol": 2.185, "RPBE": 2.185}}, "host_crystal": {"primitive_cell_Å": ["0.0000 3.0398 0.0000", "-1.3888 0.0000 5.6410", "6.1283 -1.5199 0.0022"], "supercell_matrices": {"80 sites": [[-1, 1, -1], [2, 0, -1], [-3, -1, -1]]}}, "run_times": ["r²SCAN relaxation, force constants and local modes, in VASP, in the small cell (80 atoms): 1,477 s on 16 vCPUs (AMD EPYC).", "HSE06 relaxation and displacements, in VASP, in the small cell (80 atoms): 2,120 s on 32 vCPUs (AMD EPYC).", "PBEsol relaxation and displacements, in VASP, in the small cell (80 atoms): 214 s on 16 vCPUs (AMD EPYC).", "RPBE relaxation and displacements, in VASP, in the small cell (80 atoms): 341 s on 16 vCPUs (Intel Xeon).", "r²SCAN single point at another spin, in VASP, in the small cell (80 atoms): 180 s on 16 vCPUs (AMD EPYC)."]}